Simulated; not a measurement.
{"material": "Pm-3m TmTl(100) on I-42m Cu₂ZnGeSe₄(001)", "family": "metals on semiconductors and insulators", "design": {"substrate": "Cu2ZnGeSe4", "film": "TmTl", "fit": 1}, "method": "One abrupt interface between two stoichiometric slabs in vacuum, at 0 K, with the film strained to the substrate. Indices are on the axes of each space group's standard setting. Each crystal was relaxed beforehand in r²SCAN+rVV10 in VASP. The learned potential PET-MAD ranked its faces and endings, and with D3 chose the arrangement, and but for magnetic metals and some other magnets set the film's thinning and inner displacements and each slab's far face, which DFT holds as they are. r²SCAN+rVV10 in our DFT code (PAW, 480 eV, dipole correction) relaxed up to 6 Å on each side of the interface, and the same atoms of each slab alone, for up to three pairs of endings. The values are those of the pair with the highest work of separation less the cost of its two cuts, which is the potential's less what the bare slabs gain in DFT. Band edges are those of the unstrained bulk crystals in HSE06, plus any spin–orbit shift from r²SCAN in VASP, lined up by the atoms' potentials in each slab's middle, and followed to the interface along any field there.", "check_against_measurements": {"summary": "The barriers were compared with published measurements on 249 pairs, whatever face was measured and with a pair's two barriers related by its measured gap, and were 0.45 eV off for electrons and 0.53 for holes (root mean square), with the largest misses on wide gaps. Their differences between two substrates under one metal beat predicting none, though for electrons only narrowly without the gaps of over 5 eV, but those between two metals on one substrate didn't: they were 0.44 eV off against 0.38, though 70% of those measured at 0.2 eV or more had the right sign. The works were compared with those of 62 pairs, mostly from liquid drops on ceramics or glass and then raised by 28% (the median by which the solid metals' calculated surface energies exceed their liquids' measured surface tensions), and were 0.76 J/m² too high on average, most of all on nitrides, SiC and diamond, and their differences were worse than predicting none (1.04 against 0.54 J/m²). The dipole is unchecked. Where two metals' barriers were calculated to differ by 0.65 eV or more, the measured difference was typically a third of that, so a ranking of metals is the calculation's, and may not hold in real contacts. The 25 electron barriers that were calculated at 0.6 eV or less, with 1.5 eV or more for holes, were 0.5 eV too low on average. About a fifth of the library was added after this comparison: most of its magnets, ordered alloys and semimetals, every crystal of over 24 atoms, and those with Pr, Nd or a noble gas. Eleven electron barriers with those metals, seven of them Cr's, were then 0.77 eV off, or 0.43 without Cr on BN, which was 2.2 eV too low. Three more were stopped unfinished.", "properties": {"electron barrier": {"bar": "missed, with an error in a change of substrate of 0.63 eV, against a bar of 0.40 and 1.31 for predicting no change", "least_change_taken_as_resolved": "0.65 eV"}, "hole barrier": {"bar": "missed, with an error in a change of substrate of 0.80 eV, against a bar of 0.40 and 1.71 for predicting no change", "least_change_taken_as_resolved": "0.8 eV"}}, "failed": {"a barrier's change between two metals on one substrate": "an error of 0.44 eV, against a bar of 0.40 and 0.38 for predicting no change", "work of separation": "an error in a change of 1.04 J/m², against a bar of 0.45 and 0.54 for predicting no change"}}, "warnings": ["The 4f electrons of Tm are held in the core, as for a trivalent atom, by pslibrary's PAW files with an added f projector that was set by agreement with VASP.", "Nothing tests how far the two crystals would react in time, or whether this interface could be grown. Other faces, endings or oxygen contents can give very different values."], "caution": "Some of these results are doubtful; see the notes after them.", "substrate": {"formula": "Cu2ZnGeSe4", "space_group": "I-42m", "lattice_lengths_A": [5.562, 5.562, 11.136], "face": "(001)", "cells_in_the_ending": 1, "outer_planes_before_relaxing": "Cu, Se₂ at 1.3 Å, ZnGe at 2.8 Å (the cut goes through a plane of Cu₂, and leaves it partly filled, with Cu)", "on_the_relaxed_bare_face": "each element's outermost atom lies at a depth of 0.0 Å for Cu, 0.2 Å for Se, 1.6 Å for Zn and 1.7 Å for Ge", "hse06_gap_eV": 0.8, "r2scan_rvv10_gap_without_spin_orbit_coupling_eV": 0.11, "spin_orbit_coupling_included": true, "bare_ionisation_energy_eV": 5.18, "bare_electron_affinity_eV": 4.38}, "film": {"formula": "TmTl", "space_group": "Pm-3m", "lattice_lengths_A": [3.707, 3.707, 3.707], "face": "(100)", "cells_in_the_ending": 1, "outer_planes_before_relaxing": "Tm, Tl at 1.9 Å", "on_the_relaxed_bare_face": "each element's outermost atom lies at a depth of 0.0 Å for Tm and 1.7 Å for Tl", "note": "The lattice lengths are the unstrained crystal's, and the bare levels the strained film's.", "bare_work_function_eV": 3.47}, "fit": "9 cells of TmTl(100) on 4 of Cu₂ZnGeSe₄(001), with [001] along [100], in 123.7 Å² and 200 atoms; the film is strained by +0.0% and +0.0% in the plane and +0.1% along its normal", "values": {"electron_barrier_eV": 0.06, "hole_barrier_eV": 0.73, "work_of_separation_J_per_m2": 2.98, "shortest_distance_across_A": 2.67, "interface_dipole_eV": -0.97}, "standard_errors": {"electron_barrier_eV": 0.2, "hole_barrier_eV": 0.2, "interface_dipole_eV": 0.2}, "definitions": {"electron_barrier_eV": "The substrate's conduction edge less the Fermi level.", "hole_barrier_eV": "The Fermi level less the substrate's valence edge.", "work_of_separation_J_per_m2": "The energy to part the interface into two relaxed slabs, with the film still strained.", "shortest_distance_across_A": "The shortest distance between an atom of the substrate and one of the film.", "interface_dipole_eV": "How far joining raises the film's levels against the substrate's, from where a common vacuum level puts them.", "standard_errors": "Rough allowances for tied endings, a field in a slab, charge in r²SCAN's bands or a semimetal's gap on the k-mesh. They aren't statistical, and leave out the method's own error."}, "search": ["the learned potential PET-MAD, with D3's dispersion, relaxed 32 placings of 2 pairs of endings, and has a work of separation of 2.91 J/m² for this one", "Cu₂ZnGeSe₄ ends, before relaxing and in one cell of its face, in Cu, Se₂ at 1.3 Å, ZnGe at 2.8 Å (the cut goes through a plane of Cu₂, and leaves it partly filled, with Cu)", "TmTl ends, before relaxing and in one cell of its face, in Tm, Tl at 1.9 Å", "the potential has no spin, and was given Y in place of Tm"], "other_endings": [], "bonding": "shortest distance across 2.67 Å (Tm–Cu, the film's atom first); contacts within 1.17 times their covalent radii and 0.7 Å of both atoms' shortest: Tm–Cu 11.3 per nm² at 2.67–3.33 Å, Tm–Se 19.4 per nm² at 2.69–3.18 Å, Tl–Cu 2.4 per nm² at 2.72–3.00 Å", "structure": {"cell_A": [[11.123, 0.0, 0.0], [0.0, 11.123, 0.0], [0.0, 0.0, 50.4]], "symbols": "Cu Se Se Zn Ge Se Se Cu Cu Se Se Zn Ge Se Se Cu Cu Se Se Zn Ge Se Se Cu Cu Se Se Zn Ge Se Se Cu Cu Se Se Zn Ge Se Se Cu Cu Se Se Zn Ge Se Se Cu Cu Se Se Zn Ge Se Se Cu Cu Se Se Zn Ge Se Se Cu Cu Se Se Zn Ge Se Se Cu Cu Se Se Zn Ge Se Se Cu Cu Se Se Zn Ge Se Se Cu Cu Se Se Zn Ge Se Se Cu Cu Se Se Zn Ge Se Se Cu Cu Se Se Zn Ge Se Se Cu Cu Se Se Zn Ge Se Se Cu Cu Se Se Zn Ge Se Se Cu Tl Tm Tl Tm Tl Tm Tl Tm Tl Tm Tl Tm Tl Tm Tl Tm Tl Tm Tl Tm Tl Tm Tl Tm Tl Tm Tl Tm Tl Tm Tl Tm Tl Tm Tl Tm Tl Tm Tl Tm Tl Tm Tl Tm Tl Tm Tl Tm Tl Tm Tl Tm Tl Tm Tl Tm Tl Tm Tl Tm Tl Tm Tl Tm Tl Tm Tl Tm Tl Tm Tl Tm", "substrate_atoms": 128, "positions_from_the_learned_potential_A": [[2.78, 5.58, 7.39], [1.17, 4.06, 7.58], [4.4, 1.51, 7.58], [2.78, 2.78, 8.99], [5.56, 5.56, 9.05], [4.18, 4.2, 10.49], [1.37, 1.36, 10.49], [5.56, 2.78, 11.83], [2.78, 5.56, 11.83], [4.14, 1.42, 13.17], [1.42, 4.14, 13.17], [5.56, 5.56, 14.61], [2.78, 2.78, 14.61], [1.42, 1.42, 16.05], [4.14, 4.14, 16.05], [2.78, 5.56, 17.4], [5.56, 2.78, 17.4], [1.36, 4.2, 18.74], [4.2, 1.36, 18.74], [2.78, 2.78, 20.18], [5.56, 5.56, 20.18], [4.2, 4.2, 21.62], [1.36, 1.36, 21.62], [5.53, 2.79, 23.01], [2.8, 5.52, 23.09], [4.02, 1.35, 24.22], [1.32, 4.1, 24.42], [0.14, 0.05, 25.79], [3.46, 3.41, 25.23], [1.34, 0.98, 27.82], [2.54, 4.49, 28.43], [9.71, 0.73, 28.59], [2.78, 0.02, 7.39], [1.17, 9.62, 7.58], [4.4, 7.07, 7.58], [2.78, 8.34, 8.99], [5.56, 11.12, 9.05], [4.18, 9.76, 10.49], [1.37, 6.92, 10.49], [5.56, 8.34, 11.83], [2.78, 11.12, 11.83], [4.14, 6.98, 13.17], [1.42, 9.71, 13.17], [5.56, 11.12, 14.61], [2.78, 8.34, 14.61], [1.42, 6.98, 16.05], [4.14, 9.71, 16.05], [2.78, 11.12, 17.4], [5.56, 8.34, 17.4], [1.36, 9.76, 18.74], [4.2, 6.92, 18.74], [2.78, 8.34, 20.18], [5.56, 11.12, 20.18], [4.2, 9.76, 21.62], [1.36, 6.92, 21.62], [5.62, 8.41, 22.98], [2.68, 11.01, 22.89], [4.15, 7.08, 24.39], [1.49, 9.68, 24.46], [0.29, 6.1, 25.46], [2.17, 7.68, 25.7], [10.46, 5.78, 27.74], [2.59, 8.21, 28.26], [9.91, 7.87, 28.73], [8.34, 5.58, 7.39], [6.73, 4.06, 7.58], [9.96, 1.51, 7.58], [8.34, 2.78, 8.99], [11.12, 5.56, 9.05], [9.75, 4.2, 10.49], [6.94, 1.36, 10.49], [11.12, 2.78, 11.83], [8.34, 5.56, 11.83], [9.71, 1.42, 13.17], [6.98, 4.14, 13.17], [11.12, 5.56, 14.61], [8.34, 2.78, 14.61], [6.98, 1.42, 16.05], [9.71, 4.14, 16.05], [8.34, 5.56, 17.4], [11.12, 2.78, 17.4], [6.92, 4.2, 18.74], [9.76, 1.36, 18.74], [8.34, 2.78, 20.18], [11.12, 5.56, 20.18], [9.76, 4.2, 21.62], [6.92, 1.36, 21.62], [0.01, 2.79, 22.92], [8.51, 5.72, 22.93], [9.84, 1.34, 24.3], [7.2, 4.12, 24.14], [5.93, 0.59, 25.51], [7.83, 2.13, 25.36], [5.29, 1.31, 27.91], [8.76, 2.8, 27.6], [4.56, 3.65, 27.34], [8.34, 0.02, 7.39], [6.73, 9.62, 7.58], [9.96, 7.07, 7.58], [8.34, 8.34, 8.99], [11.12, 11.12, 9.05], [9.75, 9.76, 10.49], [6.94, 6.92, 10.49], [11.12, 8.34, 11.83], [8.34, 11.12, 11.83], [9.71, 6.98, 13.17], [6.98, 9.71, 13.17], [11.12, 11.12, 14.61], [8.34, 8.34, 14.61], [6.98, 6.98, 16.05], [9.71, 9.71, 16.05], [8.34, 11.12, 17.4], [11.12, 8.34, 17.4], [6.92, 9.76, 18.74], [9.76, 6.92, 18.74], [8.34, 8.34, 20.18], [11.12, 11.12, 20.18], [9.76, 9.76, 21.62], [6.92, 6.92, 21.62], [0.04, 8.4, 23.01], [8.33, 11.09, 23.0], [9.56, 7.21, 24.4], [6.91, 9.77, 24.45], [5.31, 5.14, 25.24], [7.92, 8.26, 26.14], [6.18, 5.49, 27.55], [9.73, 9.79, 27.26], [6.55, 7.89, 28.16], [9.88, 4.17, 43.01], [8.02, 6.02, 41.25], [9.88, 4.17, 39.39], [8.02, 6.02, 37.42], [9.87, 4.17, 35.57], [7.95, 6.06, 33.48], [9.89, 4.12, 31.57], [8.22, 5.66, 29.45], [2.46, 4.17, 43.01], [0.61, 6.02, 41.25], [2.47, 4.17, 39.39], [0.6, 6.02, 37.42], [2.46, 4.17, 35.57], [0.47, 6.07, 33.65], [2.37, 4.24, 32.02], [0.92, 6.34, 30.0], [6.17, 4.17, 43.01], [4.31, 6.02, 41.25], [6.17, 4.17, 39.39], [4.31, 6.02, 37.42], [6.17, 4.17, 35.57], [4.33, 6.08, 33.58], [5.98, 4.21, 31.53], [4.45, 6.23, 29.57], [9.88, 0.46, 43.01], [8.02, 2.32, 41.25], [9.88, 0.47, 39.39], [8.02, 2.32, 37.42], [9.87, 0.46, 35.57], [8.04, 2.36, 33.54], [9.84, 0.69, 31.38], [7.32, 2.1, 29.8], [2.46, 0.46, 43.01], [0.61, 2.32, 41.25], [2.47, 0.47, 39.39], [0.6, 2.32, 37.42], [2.46, 0.46, 35.57], [0.63, 2.15, 33.43], [2.61, 0.12, 31.67], [0.03, 3.21, 28.86], [6.17, 0.46, 43.01], [4.31, 2.32, 41.25], [6.17, 0.47, 39.39], [4.31, 2.32, 37.42], [6.17, 0.46, 35.57], [4.37, 2.27, 33.55], [6.0, 0.21, 31.72], [3.52, 2.3, 29.86], [9.88, 7.87, 43.01], [8.02, 9.73, 41.25], [9.88, 7.88, 39.39], [8.02, 9.73, 37.42], [9.87, 7.88, 35.57], [8.07, 9.75, 33.56], [9.84, 7.93, 31.51], [8.03, 9.7, 29.66], [2.46, 7.87, 43.01], [0.61, 9.73, 41.25], [2.47, 7.88, 39.39], [0.6, 9.73, 37.42], [2.46, 7.88, 35.57], [0.52, 9.71, 33.51], [2.69, 8.1, 31.79], [0.71, 10.02, 29.6], [6.17, 7.87, 43.01], [4.31, 9.73, 41.25], [6.17, 7.88, 39.39], [4.31, 9.73, 37.42], [6.17, 7.88, 35.57], [4.37, 9.7, 33.83], [6.15, 7.97, 31.55], [4.55, 9.98, 29.24]], "relaxed_positions_A": [[2.78, 5.58, 7.39], [1.17, 4.06, 7.58], [4.4, 1.51, 7.58], [2.78, 2.78, 8.99], [5.56, 5.56, 9.05], [4.18, 4.2, 10.49], [1.37, 1.36, 10.49], [5.56, 2.78, 11.83], [2.78, 5.56, 11.83], [4.14, 1.42, 13.17], [1.42, 4.14, 13.17], [5.56, 5.56, 14.61], [2.78, 2.78, 14.61], [1.42, 1.42, 16.05], [4.14, 4.14, 16.05], [2.78, 5.56, 17.4], [5.56, 2.78, 17.4], [1.36, 4.2, 18.74], [4.2, 1.36, 18.74], [2.78, 2.78, 20.18], [5.56, 5.56, 20.18], [4.2, 4.2, 21.62], [1.36, 1.36, 21.62], [5.58, 2.82, 23.0], [2.77, 5.53, 23.07], [4.04, 1.41, 24.2], [1.32, 4.11, 24.42], [0.07, 0.02, 25.79], [3.41, 3.39, 25.36], [1.28, 1.02, 27.84], [2.52, 4.47, 28.54], [9.78, 0.76, 28.61], [2.78, 0.02, 7.39], [1.17, 9.62, 7.58], [4.4, 7.07, 7.58], [2.78, 8.34, 8.99], [5.56, 11.12, 9.05], [4.18, 9.76, 10.49], [1.37, 6.92, 10.49], [5.56, 8.34, 11.83], [2.78, 11.12, 11.83], [4.14, 6.98, 13.17], [1.42, 9.71, 13.17], [5.56, 11.12, 14.61], [2.78, 8.34, 14.61], [1.42, 6.98, 16.05], [4.14, 9.71, 16.05], [2.78, 11.12, 17.4], [5.56, 8.34, 17.4], [1.36, 9.76, 18.74], [4.2, 6.92, 18.74], [2.78, 8.34, 20.18], [5.56, 11.12, 20.18], [4.2, 9.76, 21.62], [1.36, 6.92, 21.62], [5.64, 8.45, 22.97], [2.71, 11.04, 22.89], [4.15, 7.1, 24.34], [1.5, 9.72, 24.45], [0.26, 6.09, 25.41], [2.17, 7.69, 25.65], [10.46, 5.74, 27.71], [2.65, 8.2, 28.32], [9.62, 7.77, 28.77], [8.34, 5.58, 7.39], [6.73, 4.06, 7.58], [9.96, 1.51, 7.58], [8.34, 2.78, 8.99], [11.12, 5.56, 9.05], [9.75, 4.2, 10.49], [6.94, 1.36, 10.49], [11.12, 2.78, 11.83], [8.34, 5.56, 11.83], [9.71, 1.42, 13.17], [6.98, 4.14, 13.17], [11.12, 5.56, 14.61], [8.34, 2.78, 14.61], [6.98, 1.42, 16.05], [9.71, 4.14, 16.05], [8.34, 5.56, 17.4], [11.12, 2.78, 17.4], [6.92, 4.2, 18.74], [9.76, 1.36, 18.74], [8.34, 2.78, 20.18], [11.12, 5.56, 20.18], [9.76, 4.2, 21.62], [6.92, 1.36, 21.62], [0.0, 2.79, 22.91], [8.54, 5.74, 22.93], [9.82, 1.37, 24.3], [7.2, 4.16, 24.16], [5.91, 0.6, 25.49], [7.81, 2.17, 25.38], [5.33, 1.28, 27.92], [8.76, 2.81, 27.64], [4.56, 3.66, 27.41], [8.34, 0.02, 7.39], [6.73, 9.62, 7.58], [9.96, 7.07, 7.58], [8.34, 8.34, 8.99], [11.12, 11.12, 9.05], [9.75, 9.76, 10.49], [6.94, 6.92, 10.49], [11.12, 8.34, 11.83], [8.34, 11.12, 11.83], [9.71, 6.98, 13.17], [6.98, 9.71, 13.17], [11.12, 11.12, 14.61], [8.34, 8.34, 14.61], [6.98, 6.98, 16.05], [9.71, 9.71, 16.05], [8.34, 11.12, 17.4], [11.12, 8.34, 17.4], [6.92, 9.76, 18.74], [9.76, 6.92, 18.74], [8.34, 8.34, 20.18], [11.12, 11.12, 20.18], [9.76, 9.76, 21.62], [6.92, 6.92, 21.62], [0.03, 8.4, 23.04], [8.33, 11.08, 23.01], [9.55, 7.23, 24.41], [6.91, 9.79, 24.49], [5.26, 5.14, 25.22], [7.84, 8.3, 26.32], [6.09, 5.6, 27.53], [9.74, 9.78, 27.33], [6.7, 7.89, 28.49], [9.86, 4.13, 42.81], [8.01, 5.99, 41.05], [9.87, 4.14, 39.18], [8.01, 5.99, 37.22], [9.86, 4.13, 35.36], [7.95, 5.99, 33.37], [9.89, 4.1, 31.55], [8.18, 5.45, 29.32], [2.45, 4.13, 42.81], [0.59, 5.99, 41.05], [2.45, 4.14, 39.18], [0.59, 5.99, 37.22], [2.45, 4.13, 35.36], [0.47, 6.05, 33.49], [2.33, 4.21, 31.87], [0.86, 6.43, 29.88], [6.15, 4.13, 42.81], [4.3, 5.99, 41.05], [6.16, 4.14, 39.18], [4.3, 5.99, 37.22], [6.15, 4.13, 35.36], [4.33, 6.01, 33.4], [6.03, 4.16, 31.42], [4.43, 6.18, 29.59], [9.86, 0.42, 42.81], [8.01, 2.28, 41.05], [9.87, 0.43, 39.18], [8.01, 2.28, 37.22], [9.86, 0.42, 35.36], [8.04, 2.3, 33.41], [9.88, 0.68, 31.37], [7.35, 2.01, 29.78], [2.45, 0.42, 42.81], [0.59, 2.28, 41.05], [2.45, 0.43, 39.18], [0.59, 2.28, 37.22], [2.45, 0.42, 35.36], [0.67, 2.13, 33.34], [2.59, 0.07, 31.61], [0.04, 3.24, 28.9], [6.15, 0.42, 42.81], [4.3, 2.28, 41.05], [6.16, 0.43, 39.18], [4.3, 2.28, 37.22], [6.15, 0.42, 35.36], [4.35, 2.27, 33.36], [6.01, 0.22, 31.7], [3.49, 2.19, 29.77], [9.86, 7.84, 42.81], [8.01, 9.69, 41.05], [9.87, 7.84, 39.18], [8.01, 9.69, 37.22], [9.86, 7.84, 35.36], [8.07, 9.7, 33.44], [9.8, 7.85, 31.48], [8.13, 9.77, 29.74], [2.45, 7.84, 42.81], [0.59, 9.69, 41.05], [2.45, 7.84, 39.18], [0.59, 9.69, 37.22], [2.45, 7.84, 35.36], [0.46, 9.73, 33.35], [2.58, 8.03, 31.79], [0.7, 9.99, 29.5], [6.15, 7.84, 42.81], [4.3, 9.69, 41.05], [6.16, 7.84, 39.18], [4.3, 9.69, 37.22], [6.15, 7.84, 35.36], [4.38, 9.63, 33.61], [6.27, 7.84, 31.46], [4.69, 9.95, 29.25]], "largest_force_eV_per_A": 0.069}, "notes_on_the_results": {"known_limit": "Against measurements of liquid metals on crystals with a gap, this method's works of separation did worse than predicting no change. They are those of ideal, clean faces, and can be many times the measured ones, above all on diamond, SiC and nitrides. Where our DFT code holds a lanthanide's 4f shell in the core, it uses pslibrary's PAW files with an added f projector. That projector was set by agreement with VASP, so a repeat in VASP isn't wholly independent. Our DFT code often warns that a k-mesh, which is shifted off Γ, lacks the crystal's symmetry. For 107 bulk crystals with that warning, the HSE06 gaps were within 0.1 eV of VASP's. Its effect on the slabs is untested. ", "warnings": ["Cu₂ZnGeSe₄'s bare levels, and so the dipole, are those of its partly filled plane, and may be far from a real surface's. So may the line-up, where the crystals hardly bond.", "The Fermi level has reached r²SCAN's own conduction band, whose carriers hold it back, so the barriers are less sure. The edges are read just behind the relaxed atoms.", "The joined cell has rearranged, moving an atom of Se in Cu₂ZnGeSe₄ by 2.5 Å and an atom of Tm in TmTl by 1.4 Å, and another search could end elsewhere.", "The crystals have begun to react or mix, and the values include that. These atoms have lost at least half of their shortest bonds to their own crystal, and are bonded to the other: 2 Se of Cu₂ZnGeSe₄ (from Zn to Tm) and 1 Cu of Cu₂ZnGeSe₄ (from Se to Tm)."]}, "run_times": ["structure search with the learned potential PET-MAD and D3 (200 atoms): 556 s on 16 vCPUs (AMD EPYC).", "r²SCAN+rVV10 potentials and edges of a bulk crystal in our DFT code (8 atoms): 9 s on 16 vCPUs (Intel Xeon).", "HSE06 band edges of a bulk crystal in our DFT code (8 atoms): 12 s on 16 vCPUs (AMD EPYC).", "r²SCAN+rVV10 relaxation of a slab in our DFT code, 3 runs (72 to 200 atoms): 193 to 1,573 s each on 16 vCPUs (Intel Xeon).", "r²SCAN+rVV10 single point of a slab in our DFT code (200 atoms): 1,086 s on 60 vCPUs (AMD EPYC).", "r²SCAN+rVV10 single point of a slab in our DFT code, 2 runs (72 to 128 atoms): 349 to 1,163 s each on 16 vCPUs (Intel Xeon)."]}